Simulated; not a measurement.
{"formula": "La12Mn5C15", "space_group": "P-62m", "property": "altermagnetism and spin splitting", "method": {"name": "r²SCAN", "program": "dft", "known_error": "Its classing of a given order agreed with a second analysis for all 137 antiferromagnets in our tests, so it is as sure as the calculated order and structure."}, "notes": ["The remaining notes are on the crystal's structure and ground state.", "r²SCAN can give a metal moments that are too large, or that the real one lacks, and can choose the wrong order."], "values": {"is_altermagnet": false, "largest_spin_moment_within_a_sphere_μB": 1.72}, "structure": {"cell": {"a": 10.963, "c": 5.46}, "sites": [["La", "3f", 0.206, 0, 0], ["La", "3f", 0.5805, 0, 0], ["La", "6k", 0.1874, 0.4585, 0.5], ["Mn", "2c", "1/3", "2/3", 0], ["Mn", "3g", 0.8464, 0, 0.5], ["C", "3g", 0.1943, 0, 0.5], ["C", "3g", 0.5579, 0, 0.5], ["C", "3g", 0.6805, 0, 0.5], ["C", "6j", 0.1991, 0.4888, 0]], "relaxed_in": "r²SCAN", "starting_structure": "a guess, made by putting other elements into another crystal's structure, and relaxing or resizing it with learned potentials"}, "ground_state": {"method": "r²SCAN", "program": "dft", "energy_above_hull_meV_per_atom": 16, "magnetic_order": "antiferromagnetic"}, "notes_on_the_results": {"notes": ["In the calculated order, spins are parallel out to 6.19 Å, and opposed in 2/3 of the Mn2–Mn2 pairs at 8.56 Å and in 2/3 at 10.16 Å. An element's sites are numbered as they come in the structure. The real crystal's pattern can be another.", "It isn't an altermagnet, since a translation takes one spin's atoms to the other's, which makes the two spins' bands the same at every k-point. None of the orders that were searched is one."]}}